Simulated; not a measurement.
{"material": "R-3m Bi₂Te₂S(0001) on P-3m1 SbTe(0001)", "family": "junctions of semiconductors and insulators", "design": {"substrate": "SbTe", "film": "Bi2Te2S", "fit": 1}, "method": "Our DFT code. r²SCAN+rVV10 with PAW at 480 eV and a dipole correction, on two stoichiometric slabs that meet at one interface, in vacuum. A metal's slab is about 12 Å thick, and another's about 18 to 22 Å, or less in the densest crystals. The learned potential PET-MAD, with D3, thins the strained film, relaxes each slab's far face, and searches the placings of a few stored endings. It moves a magnetic metal, and some other magnets, only as a whole, and those thin as a usual metal does. For up to three pairs of endings, DFT then relaxes up to 6 Å on each side of the interface, with the rest of the film rigid, and the same atoms of each slab alone. The values are those of the pair with the highest work of separation less the cost of its two cuts, which is the potential's less what the bare slabs gain in DFT. Band edges are the unstrained bulk crystals' in HSE06, plus spin–orbit shifts from r²SCAN in VASP where an element is as heavy as Cu (in a magnet, only with Se, Br, Te or I). They are lined up by the atoms' potentials in each slab's middle, and followed to the interface along any field there. Where a metal's carriers enter r²SCAN's own bands, they are read just behind the relaxed atoms. The crystals were relaxed once beforehand in VASP's r²SCAN+rVV10, and PET-MAD ranked their faces.", "check_against_measurements": {"summary": "The valence offsets were compared with published measurements on 103 pairs, whatever face was measured, and the conduction offsets on 40, many of them derived from measured gaps. They were 0.91 and 0.93 eV off (root mean square). Half of the valence offsets were within 0.38 eV, but 19 missed by over 1 eV, and the worst by 3.9 eV. Sorted afterwards, those with a face that is said to be made neutral by a partly filled plane, or with a warning of a field, did no better than predicting no change, and those with a gap of over 6 eV were about 1.2 eV off. The work and the dipole are unchecked. About a fifth of the library was added after this comparison: most of its magnets, ordered alloys and semimetals, every crystal of over 24 atoms, and those with Pr, Nd or a noble gas.", "properties": {"valence offset": {"bar": "missed, with a mean error in a change of 0.92 eV, against a bar of 0.35 and 1.76 for predicting no change", "least_change_taken_as_resolved": "0.95 eV"}, "conduction offset": {"bar": "missed, with a mean error in a change of 0.70 eV, against a bar of 0.35 and 1.42 for predicting no change", "least_change_taken_as_resolved": "0.95 eV"}}}, "known_limit": "Our DFT code often warns that a k-mesh, which is shifted off Γ, lacks the crystal's symmetry. For 107 bulk crystals with that warning, the HSE06 gaps were within 0.1 eV of VASP's. Its effect on the slabs is untested.", "no_result": "The band edges of bulk SbTe couldn't be calculated, so no DFT was run on the interface. The electrons did not reach self-consistency.", "run_times": ["structure search with the learned potential PET-MAD and D3 (27 atoms): 87 s on 16 vCPUs (AMD EPYC).", "r²SCAN+rVV10 potentials and edges of a bulk crystal in our DFT code, 2 runs (5 to 12 atoms): 6 to 14 s each on 16 vCPUs (AMD EPYC).", "HSE06 band edges of a bulk crystal in our DFT code, 2 runs (5 to 12 atoms): 16 to 38 s each on 16 vCPUs (AMD EPYC)."]}